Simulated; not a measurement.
{"formula": "Ba4PdTi2O10", "space_group": "Cmce", "property": "phonon spectrum", "method": {"name": "harmonic phonons by finite displacements in r²SCAN", "program": "The DFT code for the forces and phonopy 4.13 for the interpolation, with our own scripts for the force constants and sums", "known_error": "In our tests of r²SCAN on insulators without moments, the highest optical frequency at Γ, without any longitudinal shift, was typically 1.3% from the measured one (91 crystals) and the entropy at 298 K 1.2% (62), with nine in ten within about 6 and 4%, but one soft polar mode was 30% too low."}, "notes": ["The force constants are from frozen waves at 6 distinct wavevectors, on a superlattice that is at least 11 Å across.", "The LO–TO splitting is from Born charges and ε∞ found by perturbation theory with r²SCAN.", "The optical frequencies at Γ are without the shift of the longitudinal modes.", "The sums over the modes are given whether or not the crystal survives to each temperature, and leave out anharmonicity and thermal expansion.", "An instability between the calculated wavevectors could be missed, as could a weak one to a uniform strain.", "The Debye temperature is that of a Debye spectrum with the same mean frequency, and can lie far from the usual one, which rests on the sound waves.", "The dispersion's lines are in the reciprocal axes of the conventional cell, and run from Γ up to the wave that doubles the primitive cell. A point with * is interpolated, which is least sure for the lowest branches, and can make a real mode imaginary. At ζ = 0 the longitudinal modes have their shift for that direction. Only the lowest and the highest modes are listed, and … stands for the rest.", "Wavevectors q are in the reciprocal axes of the conventional cell. After ≡ comes the shortest equivalent one.", "The remaining notes are on the crystal's structure and ground state.", "In our tests on compounds of Rh, Ir, Pd, Pt or Au with oxygen or a halogen, the gap in r²SCAN was typically 30 to 50% narrower than HSE06's, which may itself be too wide."], "structure": {"cell": {"a": 5.783, "b": 13.387, "c": 13.096}, "sites": [["Ba", "8f", 0, 0.0313, 0.3599], ["Ba", "8f", 0, 0.2348, 0.1036], ["Pd", "4a", 0, 0, 0], ["Ti", "8f", 0, 0.1356, 0.845], ["O", "8e", 0.25, 0.3768, 0.25], ["O", "8f", 0, 0.0353, 0.1502], ["O", "8f", 0, 0.2312, 0.3539], ["O", "16g", 0.2253, 0.1079, 0.962]], "relaxed_in": "r²SCAN", "starting_structure": "a guess, made by putting other elements into another crystal's structure, and relaxing or resizing it with learned potentials"}, "values": {"has_imaginary_modes": false, "highest_frequency_cm-1": 807, "optical_frequencies_at_gamma_cm-1": [55, 55, 61, 64, 65, 68, 72, 77, 88, 91, 92, 94, 96, 104, 106, 107, 107, 110, 117, 118, 123, 123, 124, 126, 135, 136, 138, 139, 139, 149, 151, 152, 166, 167, 167, 195, 205, 206, 212, 215, 217, 224, 237, 246, 249, 252, 259, 270, 273, 282, 283, 287, 289, 306, 309, 317, 326, 330, 336, 355, 359, 366, 372, 376, 377, 382, 386, 394, 403, 406, 407, 416, 419, 425, 432, 433, 466, 503, 504, 508, 525, 526, 530, 534, 544, 544, 556, 558, 565, 567, 580, 581, 585, 657, 675, 718, 723, 780, 805], "highest_longitudinal_frequency_at_gamma_cm-1": 807, "frequencies_at_zone_boundary_cm-1": {"q = (0, 0, 1/2)": [35, 35, 38, 38, 55, 55, 66, 66, 73, 73, 85, 85, 85, 85, 99, 99, 105, 105, 110, 110, 115, 115, 121, 121, 123, 123, 126, 126, 135, 135, 144, 144, 150, 150, 160, 160, 183, 183, 186, 186, 213, 213, 217, 217, 237, 237, 246, 246, 259, 259, 264, 264, 285, 285, 287, 287, 315, 315, 329, 329, 349, 349, 352, 352, 380, 380, 385, 385, 388, 388, 394, 394, 408, 408, 417, 417, 425, 425, 462, 462, 507, 507, 526, 526, 536, 536, 539, 539, 557, 557, 566, 566, 580, 580, 588, 588, 675, 675, 720, 720, 806, 806], "q = (1, 0, 0) ≡ (0, 1, 0)": [47, 51, 59, 62, 63, 64, 64, 80, 82, 83, 85, 89, 90, 90, 99, 104, 104, 105, 105, 108, 109, 113, 117, 119, 120, 124, 127, 128, 133, 134, 134, 135, 142, 142, 146, 151, 175, 179, 185, 214, 214, 215, 217, 217, 238, 242, 249, 252, 265, 265, 272, 272, 273, 289, 291, 292, 307, 319, 321, 338, 338, 340, 351, 355, 363, 367, 372, 378, 379, 388, 393, 394, 394, 402, 412, 414, 415, 424, 432, 451, 508, 516, 525, 526, 527, 528, 533, 536, 542, 548, 555, 558, 583, 584, 585, 604, 664, 671, 750, 781, 792, 803], "q = (1, 0, 1/2) ≡ (0, 1, 1/2)": [49, 49, 62, 62, 66, 66, 69, 69, 78, 78, 90, 90, 94, 94, 99, 99, 103, 103, 105, 105, 110, 110, 116, 116, 121, 121, 124, 124, 132, 132, 134, 134, 144, 144, 159, 159, 182, 182, 183, 183, 214, 214, 227, 227, 240, 240, 258, 258, 258, 258, 262, 262, 292, 292, 292, 292, 317, 317, 320, 320, 348, 348, 354, 354, 360, 360, 377, 377, 388, 388, 389, 389, 405, 405, 406, 406, 417, 417, 442, 442, 513, 513, 526, 526, 527, 527, 537, 537, 540, 540, 558, 558, 584, 584, 593, 593, 669, 669, 760, 760, 802, 802], "q = (1/2, 1/2, 0)": [51, 51, 66, 66, 73, 73, 77, 77, 87, 87, 88, 88, 89, 89, 93, 93, 103, 103, 105, 105, 111, 111, 117, 117, 128, 128, 135, 135, 139, 139, 154, 154, 170, 170, 173, 173, 194, 194, 212, 212, 215, 215, 228, 228, 238, 238, 264, 264, 266, 266, 275, 275, 284, 284, 292, 292, 303, 303, 331, 331, 334, 334, 373, 373, 376, 376, 384, 384, 388, 388, 405, 405, 410, 410, 418, 418, 427, 427, 431, 431, 444, 444, 521, 521, 526, 526, 542, 542, 555, 555, 577, 577, 581, 581, 645, 645, 657, 657, 754, 754, 770, 770], "q = (1/2, 1/2, 1/2)": [56, 56, 62, 62, 77, 77, 77, 77, 86, 86, 87, 87, 90, 90, 91, 91, 100, 100, 103, 103, 112, 112, 123, 123, 128, 128, 139, 139, 142, 142, 147, 147, 166, 166, 172, 172, 202, 202, 204, 204, 219, 219, 231, 231, 237, 237, 256, 256, 266, 266, 270, 270, 293, 293, 301, 301, 302, 302, 316, 316, 353, 353, 360, 360, 379, 379, 388, 388, 392, 392, 403, 403, 404, 404, 414, 414, 423, 423, 431, 431, 451, 451, 522, 522, 526, 526, 542, 542, 554, 554, 577, 577, 581, 581, 646, 646, 656, 656, 755, 755, 769, 769]}, "dispersion_cm-1": {"(ζ, 0, 0)": {"ζ = 0": [0, 0, 0, 55, 55, 61, 64, 65, 68, 72, 77, 88, 91, 92, 94, 99, 104, "…", 683, 718, 723, 780, 805], "ζ = 1/2*": [50, 54, 63, 68, 69, 71, 77, 80, 83, 84, 85, 87, 92, 93, 96, "…", 666, 752, 756, 766, 773], "ζ = 1": [47, 51, 59, 62, 63, 64, 64, 80, 82, 83, 85, 89, 90, 90, 99, "…", 671, 750, 781, 792, 803]}, "(0, ζ, 0)": {"ζ = 0": [0, 0, 0, 55, 55, 61, 64, 65, 68, 72, 77, 88, 92, 92, 94, 96, 104, "…", 675, 723, 780, 797, 805], "ζ = 1/2*": [34, 35, 48, 58, 61, 62, 67, 67, 73, 78, 78, 89, 89, 95, 95, "…", 673, 740, 780, 794, 804], "ζ = 1": [47, 51, 59, 62, 63, 64, 64, 80, 82, 83, 85, 89, 90, 90, 99, "…", 671, 750, 781, 792, 803]}, "(0, 0, ζ)": {"ζ = 0": [0, 0, 0, 55, 61, 64, 64, 68, 69, 72, 77, 88, 91, 94, 96, 102, 104, "…", 676, 718, 723, 805, 807], "ζ = 1/4*": [18, 20, 31, 50, 54, 58, 62, 70, 75, 77, 78, 82, 89, 91, 97, "…", 676, 719, 722, 805, 806], "ζ = 1/2": [35, 35, 38, 38, 55, 55, 66, 66, 73, 73, 85, 85, 85, 85, 99, 99, 105, 105, 110, 110, 115, 115, 121, 121, 123, 123, 126, 126, 135, 135, "…", 580, 580, 588, 588, 675, 675, 720, 720, 806, 806]}}, "density_of_states": {"bin_width_cm-1": 50, "percent_of_modes": [1, 15, 16, 7, 8, 9, 6, 10, 8, 2, 7, 6, 1, 2, 1, 3, 0]}, "mean_frequency_cm-1": 304, "mean_frequency_by_element_cm-1": {"Ba": 99, "Pd": 261, "Ti": 329, "O": 385}, "debye_temperature_of_the_mean_frequency_K": 583, "widest_gap_cm-1": 35, "branch_groups": [{"branches": 98, "range_cm-1": [0, 683], "kinetic_energy_percent": {"O": 58, "Ba": 24, "Ti": 12}}, {"branches": 4, "range_cm-1": [718, 807], "kinetic_energy_percent": {"O": 89, "Ti": 11}}], "zero_point_energy_meV_per_atom": 56.5, "vibrational_free_energy_meV_per_atom": {"50 K": 56, "100 K": 54, "200 K": 41, "298 K": 20, "600 K": -82, "1000 K": -274}, "vibrational_entropy_J_per_K_mol_atoms": {"50 K": 2.4, "100 K": 7.4, "200 K": 16.7, "298 K": 24.2, "600 K": 39.6, "1000 K": 51.9}, "isochoric_heat_capacity_J_per_K_mol_atoms": {"50 K": 4.7, "100 K": 10.1, "200 K": 16.9, "298 K": 20.2, "600 K": 23.5, "1000 K": 24.4}, "isochoric_specific_heat_at_298_K_J_per_g_K": 0.377, "mean_on_site_force_constant_N_per_m": {"Ba": 96, "Pd": 608, "Ti": 381, "O": 169}, "rms_displacement_along_one_axis_at_298_K_Å": {"Ba": 0.089, "Pd": 0.063, "Ti": 0.068, "O": 0.097}, "rms_displacement_along_one_axis_at_0_K_Å": {"Ba": 0.038, "Pd": 0.031, "Ti": 0.038, "O": 0.061}, "rms_displacement_by_axis_at_298_K_Å": {"Ba": {"a": 0.083, "b": 0.079, "c": 0.104}, "Pd": {"a": 0.061, "b": 0.068, "c": 0.061}, "Ti": {"a": 0.065, "b": 0.071, "c": 0.067}, "O": {"a": 0.094, "b": 0.093, "c": 0.104}}}, "ground_state": {"method": "r²SCAN", "program": "dft", "energy_above_hull_meV_per_atom": 0, "magnetic_order": "none"}, "notes_on_the_results": {"notes": ["The zone's boundary is listed only where a wave doubles the cell. The softest mode there has 63% of its kinetic energy on Ba, 17% on O and 11% on Ti, and moves the atoms mostly along a. O moves furthest."]}, "run_times": {"this_property": ["r²SCAN single point, 137 runs: from 21 s (34 atoms, 64 k-points) to 2.1 min (68 atoms, 32 k-points) on 16 vCPUs, summing to 2.2 h.", "r²SCAN DFPT permittivity and Born charges with their ground state (34 atoms, 30 k-points, further k-points of its own for the field's response): 44 s on 16 vCPUs (AMD EPYC).", "phonopy, phonon spectrum and thermal properties from given force constants (34 atoms): 11 s on 4 vCPUs (AMD EPYC).", "phonopy, phonon density of states from given force constants (34 atoms): 5 s on 4 vCPUs (AMD EPYC).", "phonopy, phonon dispersion from given force constants (34 atoms): 3 s on 4 vCPUs (AMD EPYC).", "Together these used 36 vCPU-hours."]}}